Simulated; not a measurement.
{"series": "Selective deposition: Ru(tmm)(CO)₃ [tricarbonyl(trimethylenemethane)ruthenium] on a layer of Et₂S₂ [diethyl disulfide] on each surface", "what_changes": "the surface", "about": "These values are gathered from the members' own records, and the series may have further members that aren't given here. A pair of members is compared in the methods that have both. The methods disagree on it if two put it in opposite orders, each by more than any stated margin, and it's otherwise too close to tell if one is within that margin. Signs are counted likewise. A percentage is null where the mean size is within the margin. Agreement between methods doesn't show that they're right.", "quantities": [{"quantity": "the whole precursor's adsorption energy on the full layer, in eV", "methods_and_checks": ["Plane-wave PAW DFT on slabs in the DFT code. Learned potentials proposed the structures, r²SCAN+rVV10 converged them, and any other method is a single point on those. Energies have no zero-point terms. Each member has the fastest of its searched reactions, by transition-state theory at 250 °C and 10 Pa, so the sort can change along the series. A product can fall back until its by-product leaves, or until a further step uses it up, which is assumed to take a second. An H atom that splits off an arriving molecule on a metal is assumed not to return. The layer is one packing in a small periodic cell, on an ideal slab, and a missing molecule repeats in every cell. A real layer has a range of gaps, and boundaries and dirt, and can spread aside to make room. A co-reactant can also change it, as by hydrolysing a silane's remaining ligands. So these numbers don't say whether a real film grows. No barrier in a layer has been checked against a measurement. Forty cases on layers were searched again, from another seed and with twice the effort. In r²SCAN+rVV10, 76 bound states moved by 0.06 eV on average (5% of the binding), and three were lower by 0.2 to 0.9 eV. 126 reactions' tops moved by 0.15 eV (13% of their mean distance from the gas's level): 12 were lower by 0.2 to 1.3 eV, and 14 higher by 0.2 to 1.0. So the fastest rate at 250 °C moved over a hundredfold on 17 of 75 faces. Both searches share their potentials and their rules for sites, and can miss the same path. These are calculated steps on ideal slabs, and no forecast of whether or where a film grows, even where the methods agree. A rule that we built on such steps called 22 of 50 published cases of selective deposition rightly (44%), where always saying “no selectivity” gets 25."], "members": [{"member": "bare Ru(0001)", "r²SCAN+rVV10": -0.42, "rev-vdW-DF2": -0.35, "optB88-vdW": -0.51}]}, {"quantity": "the energy of the fastest reaction's top on the full layer, from the reactants, in eV", "methods_and_checks": ["Plane-wave PAW DFT on slabs in the DFT code. Learned potentials proposed the structures, r²SCAN+rVV10 converged them, and any other method is a single point on those. Energies have no zero-point terms. Each member has the fastest of its searched reactions, by transition-state theory at 250 °C and 10 Pa, so the sort can change along the series. A product can fall back until its by-product leaves, or until a further step uses it up, which is assumed to take a second. An H atom that splits off an arriving molecule on a metal is assumed not to return. The layer is one packing in a small periodic cell, on an ideal slab, and a missing molecule repeats in every cell. A real layer has a range of gaps, and boundaries and dirt, and can spread aside to make room. A co-reactant can also change it, as by hydrolysing a silane's remaining ligands. So these numbers don't say whether a real film grows. No barrier in a layer has been checked against a measurement. Forty cases on layers were searched again, from another seed and with twice the effort. In r²SCAN+rVV10, 76 bound states moved by 0.06 eV on average (5% of the binding), and three were lower by 0.2 to 0.9 eV. 126 reactions' tops moved by 0.15 eV (13% of their mean distance from the gas's level): 12 were lower by 0.2 to 1.3 eV, and 14 higher by 0.2 to 1.0. So the fastest rate at 250 °C moved over a hundredfold on 17 of 75 faces. Both searches share their potentials and their rules for sites, and can miss the same path. These are calculated steps on ideal slabs, and no forecast of whether or where a film grows, even where the methods agree. A rule that we built on such steps called 22 of 50 published cases of selective deposition rightly (44%), where always saying “no selectivity” gets 25."], "members": [{"member": "bare Ru(0001)", "note": "Ru(tmm)(CO)₃ → C₇H₅O₃Ru* + H*, by C–H scission. Somewhere on its path inhibitors have moved across the face, with no barrier calculated for that.", "r²SCAN+rVV10": 0.68, "rev-vdW-DF2": 0.78, "optB88-vdW": 0.55}]}, {"quantity": "the whole precursor's adsorption energy on the layer with one molecule missing, in eV", "methods_and_checks": ["Plane-wave PAW DFT on slabs in the DFT code. Learned potentials proposed the structures, r²SCAN+rVV10 converged them, and any other method is a single point on those. Energies have no zero-point terms. Each member has the fastest of its searched reactions, by transition-state theory at 250 °C and 10 Pa, so the sort can change along the series. A product can fall back until its by-product leaves, or until a further step uses it up, which is assumed to take a second. An H atom that splits off an arriving molecule on a metal is assumed not to return. The layer is one packing in a small periodic cell, on an ideal slab, and a missing molecule repeats in every cell. A real layer has a range of gaps, and boundaries and dirt, and can spread aside to make room. A co-reactant can also change it, as by hydrolysing a silane's remaining ligands. So these numbers don't say whether a real film grows. No barrier in a layer has been checked against a measurement. Forty cases on layers were searched again, from another seed and with twice the effort. In r²SCAN+rVV10, 76 bound states moved by 0.06 eV on average (5% of the binding), and three were lower by 0.2 to 0.9 eV. 126 reactions' tops moved by 0.15 eV (13% of their mean distance from the gas's level): 12 were lower by 0.2 to 1.3 eV, and 14 higher by 0.2 to 1.0. So the fastest rate at 250 °C moved over a hundredfold on 17 of 75 faces. Both searches share their potentials and their rules for sites, and can miss the same path. These are calculated steps on ideal slabs, and no forecast of whether or where a film grows, even where the methods agree. A rule that we built on such steps called 22 of 50 published cases of selective deposition rightly (44%), where always saying “no selectivity” gets 25."], "members": [{"member": "bare Ru(0001)", "r²SCAN+rVV10": -1.55, "rev-vdW-DF2": -1.27, "optB88-vdW": -1.41}]}, {"quantity": "the energy of the fastest reaction's top on the layer with one molecule missing, from the reactants, in eV", "methods_and_checks": ["Plane-wave PAW DFT on slabs in the DFT code. Learned potentials proposed the structures, r²SCAN+rVV10 converged them, and any other method is a single point on those. Energies have no zero-point terms. Each member has the fastest of its searched reactions, by transition-state theory at 250 °C and 10 Pa, so the sort can change along the series. A product can fall back until its by-product leaves, or until a further step uses it up, which is assumed to take a second. An H atom that splits off an arriving molecule on a metal is assumed not to return. The layer is one packing in a small periodic cell, on an ideal slab, and a missing molecule repeats in every cell. A real layer has a range of gaps, and boundaries and dirt, and can spread aside to make room. A co-reactant can also change it, as by hydrolysing a silane's remaining ligands. So these numbers don't say whether a real film grows. No barrier in a layer has been checked against a measurement. Forty cases on layers were searched again, from another seed and with twice the effort. In r²SCAN+rVV10, 76 bound states moved by 0.06 eV on average (5% of the binding), and three were lower by 0.2 to 0.9 eV. 126 reactions' tops moved by 0.15 eV (13% of their mean distance from the gas's level): 12 were lower by 0.2 to 1.3 eV, and 14 higher by 0.2 to 1.0. So the fastest rate at 250 °C moved over a hundredfold on 17 of 75 faces. Both searches share their potentials and their rules for sites, and can miss the same path. These are calculated steps on ideal slabs, and no forecast of whether or where a film grows, even where the methods agree. A rule that we built on such steps called 22 of 50 published cases of selective deposition rightly (44%), where always saying “no selectivity” gets 25."], "members": [{"member": "bare Ru(0001)", "note": "Ru(tmm)(CO)₃ → Ru(tmm)(CO)₂* + CO*. Its top is a constrained structure, and no saddle. Somewhere on its path inhibitors have moved across the face, with no barrier calculated for that.", "r²SCAN+rVV10": -3.34, "rev-vdW-DF2": -2.8, "optB88-vdW": -2.71}]}]}